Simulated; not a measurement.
{"what": "One Ar atom of 15 eV hits bare Ge(100), with buckled dimers (p(2×2)), along the normal, as an ion from a plasma would", "aimed_at": "a point 0.1 Å from the middle of the widest gap between the top atoms", "series": "Other records change one of the energy, the projectile, the angle, the aim and the surface.", "method": "Born–Oppenheimer dynamics on r²SCAN forces from plane-wave PAW DFT in VASP, at a cutoff of 400 eV, with the PAW files Ge_d, H_GW and Ar_GW, the Γ point, Gaussian smearing of 0.08 eV and no dipole correction. Our script moved the atoms by velocity Verlet, with a varying time step. The slab was relaxed in r²SCAN, to forces of 0.02 eV/Å, and starts at rest, with no thermal or zero-point motion. The Ar arrives as a neutral atom with 15 eV far from the surface, and stands for an ion that has been neutralised on its way in. The atoms at the slab's back are on weak springs, with friction and a mass of at least 16 daltons, so that they take up the shock as a deep solid would. Atoms over 6.4 Å to the side of the first contact have a weaker friction, which takes up what would have spread sideways, unless the projectile has touched them or they're off their sites. Spin-polarised states are tried as atoms come loose. They're also tried every 70 steps while a bond is broken. From 388 fs on, up to 32 more trials come every four steps while a recoil of B, C, N, O, S, Se, Mo or W that has been torn from its bonds has no moment, or has come back with a high spin (when a lower one is tried), and up to 20 of them every ten steps while a bond is broken and there's no spin. A torn recoil counts as loose. If a trial's state is lower, and the atom or group that gains the moment is loose, that gets the difference back as motion, having been pulled back by too high a state. Otherwise the difference is lost. Whatever comes clear of the slab is taken out of the cell, and its energy is corrected for the rest of its way by calculating it and the slab apart. The run ends 60 fs after the last atom had 1 eV or was on its way out, or at a limit of time or steps. It goes on for up to 510 fs after the hardest collision while a halogen, or a projectile heavier than He, is driven in and most of the energy is potential, since it may then rebound. This one first stopped at 244 fs, and was continued in case a displaced atom had been slow only at its turning point. If a bond has changed, an atom other than H is over 2 Å from its place, or the slab has gained or lost an atom, it's then relaxed with its back held, which is a sudden quench.", "surface": "The slab was cut from the bulk crystal, with 7 atomic layers and an H-capped back. The lowest 2 layers and their H are held. The p(2×2) buckling stands in for the real face's closely related c(4×2). For this impact it was repeated sideways, to 2 times the area. The cell is Ge₁₁₂H₃₂, over 256 Å², and 9.7 Å thick. Here only 64 atoms count as its back, and the rest are free.", "known_errors": "This is one trajectory, and no yield or mean. The first collision changes smoothly with the aim and the energy, but what leaves and what damage stays can change wholly with a shift of a few tenths of an Å, as a real surface's vibrations would bring. The surface is undamaged, where one under a plasma is soon disordered. The electrons stay in their ground state, so an ion's neutralisation energy and any heating of the electrons are left out. Along the part of its path that lies no more than 1 Å outside the slab, Lindhard and Scharff's formula puts the projectile's loss to them at 1.2 eV (8% of its energy), which is only a rough guide for so slow an atom. The usual cells' sizes and frictions were tested with the learned potential NEP89 and a ZBL repulsion, on 780 impacts of Ar at 25 to 75 eV on 13 surfaces, against cells of about 800 to 1,500 atoms, which for the amorphous ones were wider but no deeper. The projectile's fate was the same in 97%, and the energy that it kept differed by a mean 0.4% of the impact's. Where either cell lost an atom off its top, both lost as many in about 70%. The counts of broken bonds differed by 28% of their mean. This sort of impact hasn't been checked against measurements.", "depths": "Depths count down from the host's top, which is the highest atom of its own elements in the slab at rest, outside any loose molecule, and are negative above that. Bonds are judged by distance.", "first_atoms_near_the_line_of_flight_in_r²SCAN": [{"atom": "Ge", "depth_Å": 1.61, "off_the_line_by_Å": 1.88, "bonded_to": "4 Ge", "its_shortest_bond_Å": 2.44}, {"atom": "Ge", "depth_Å": 2.95, "off_the_line_by_Å": 0.26, "bonded_to": "4 Ge", "its_shortest_bond_Å": 2.47}, {"atom": "Ge", "depth_Å": 4.41, "off_the_line_by_Å": 1.87, "bonded_to": "4 Ge", "its_shortest_bond_Å": 2.47}, {"atom": "Ge", "depth_Å": 7.32, "off_the_line_by_Å": 1.78, "bonded_to": "4 Ge", "its_shortest_bond_Å": 2.45}], "outcome_in_r²SCAN": "The Ar is reflected, and keeps 3.08 eV (20.5% of its energy). Nothing else leaves within 574 fs. No bond is left broken or new.", "the_trajectory_in_r²SCAN": {"fs": 574, "steps": 204, "the_projectile's_greatest_depth_Å": 1.37, "its_closest_approaches_Å": {"Ge": 1.81}, "falls_to_a_lower_electronic_state": ["0.07 eV at 175 fs"], "what_came_clear": [{"what": "Ar", "through": "the top", "clear_after_fs": 184, "kinetic_energy_far_away_eV": 3.08, "degrees_from_the_normal": 33, "turned_by_degrees": 147, "cost_of_the_rest_of_its_way_when_taken_out_eV": 0.04}], "greatest_kinetic_energy_of_one_of_the_slab's_atoms_eV": {"Ge": {"in_the_trajectory": 4.37, "from_a_head-on_collision_of_two_free_atoms": 13.74}}, "where_the_energy_is_at_the_end_eV": {"the_motion_of_all_that_left": 3.08, "the_motion_of_all_that_stayed": 3.2, "potential_energy": 5.56, "taken_up_by_friction": 3.19, "lost_in_changes_of_electronic_state": 0.07, "lost_by_the_total's_error": -0.1}, "some_steps": {"columns": ["fs", "the projectile's depth, Å", "its kinetic energy, eV", "its nearest atom, Å", "the slab's kinetic energy, eV", "the potential energy, eV"], "rows": [[1.3, -2.24, 15.03, "Ge 3.92", 0.0, -0.03], [8.9, -1.59, 15.01, "Ge 3.58", 0.0, 0.0], [16.6, -0.94, 14.83, "Ge 3.17", 0.0, 0.18], [24.3, -0.29, 14.12, "Ge 2.69", 0.01, 0.9], [32.4, 0.35, 11.79, "Ge 2.31", 0.06, 3.18], [41.9, 0.98, 6.1, "Ge 2.02", 0.65, 8.3], [49.8, 1.3, 1.6, "Ge 1.81", 2.68, 10.81], [67.3, 1.25, 1.39, "Ge 2.39", 6.64, 7.01], [106.3, 0.19, 2.76, "Ge 2.88", 6.0, 6.28], [124.3, -0.37, 2.91, "Ge 3.06", 4.85, 7.26], [142.3, -0.94, 3.05, "Ge 3.39", 3.51, 8.4], [178.3, -2.1, 3.12, "Ge 4.16", 1.61, 9.83], [220.3, null, null, null, 1.63, 9.36], [556.3, null, null, null, 3.04, 5.88]]}}, "the_hardest_collision": {"about": "The step with the greatest force on the projectile, before anything had left. Its potential energy counts from the slab at rest and the projectile far away, and is a single point in each method on r²SCAN's structures. ", "fs": 49.8, "depth_Å": 1.3, "nearest_atom": "Ge", "distance_Å": 1.81, "r²SCAN_force_eV_per_Å": 17.4, "the_projectile's_kinetic_energy_eV": 1.6, "potential_energy_eV": {"r²SCAN": 10.8, "r²SCAN+rVV10": 10.59, "PBEsol": 9.94, "RPBE": 11.36}, "the_methods'_spread": "1.42 eV, which is 9% of the impact's energy"}, "starting_structure": {"about": "36 atoms at and beneath the first contact, relaxed in r²SCAN. All places are in Cartesian Å, with x and y from the aim, and z from the host's top. The line of flight crosses x = y = 0 at z = 0.00.", "cell": [[11.313, 11.313, 0.0], [-11.313, 11.313, 0.0], [0.0, 0.0, 23.7]], "r²SCAN_gap_on_these_k-points_eV": 0.29, "atoms": ["Ge 3.21 -0.19 0.00", "Ge -3.32 0.70 0.00", "Ge 2.33 -4.96 -0.01", "Ge -0.75 3.78 -0.83", "Ge -5.02 2.39 -0.83", "Ge 0.63 -3.27 -0.84", "Ge 4.91 -1.87 -0.83", "Ge 4.15 1.51 -1.61", "Ge 1.39 4.65 -1.61", "Ge 1.50 -1.13 -1.61", "Ge -1.62 1.65 -1.62", "Ge -4.27 -1.00 -1.61", "Ge -1.51 -4.14 -1.61", "Ge 4.03 -4.01 -1.62", "Ge -4.15 4.52 -1.61", "Ge -0.06 0.25 -2.95", "Ge -2.89 -2.58 -2.95", "Ge 2.77 3.08 -2.95", "Ge -0.07 -5.41 -3.21", "Ge 5.59 0.25 -3.21", "Ge -5.72 0.25 -3.21", "Ge -0.07 5.90 -3.21", "Ge 2.76 -2.58 -3.21", "Ge -2.90 3.08 -3.21", "Ge -1.45 -1.19 -4.41", "Ge 1.33 1.69 -4.41", "Ge 1.37 -4.02 -4.59", "Ge 4.15 -1.14 -4.60", "Ge -4.28 1.64 -4.59", "Ge -1.51 4.52 -4.60", "Ge -0.07 -2.57 -5.91", "Ge 2.72 0.30 -5.92", "Ge -2.85 0.21 -5.92", "Ge -0.06 3.07 -5.92", "Ge 1.35 -1.16 -7.32", "Ge -1.48 1.67 -7.32"]}, "run_times": ["r²SCAN relaxation in VASP (144 atoms): 1,905 s on 32 vCPUs (AMD EPYC).", "single points of a free atom or molecule in VASP, in several spin states (r²SCAN) (1 atoms): 32 s on 16 vCPUs (AMD EPYC).", "a leg of a r²SCAN trajectory in VASP, 9 runs (145 atoms): 1,476 to 10,867 s each on 32 vCPUs (AMD EPYC, Intel Xeon).", "r²SCAN relaxation in VASP, after an impact, 2 runs (144 atoms): 722 to 14,694 s each on 32 vCPUs (AMD EPYC, Intel Xeon).", "single points in VASP (r²SCAN, r²SCAN+rVV10, PBEsol, RPBE), 2 runs (144 to 145 atoms): 722 to 796 s each on 32 vCPUs (AMD EPYC).", "single points of a free atom or molecule in VASP, in several spin states (r²SCAN, r²SCAN+rVV10, PBEsol, RPBE) (1 atoms): 54 s on 16 vCPUs (AMD EPYC).", "r²SCAN single point in VASP, with Bader's charges by critic2 (144 atoms): 374 s on 32 vCPUs (Intel Xeon)."]}